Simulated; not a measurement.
{"formula": "FrAgCl2", "space_group": "Cmcm", "property": "Bader charges", "method": {"name": "r²SCAN+rVV10, with Bader's analysis of the density", "program": "our DFT code", "known_error": "In our tests on over 100 crystals, our DFT code's and VASP's mean charges of an element differed by 0.01 e in the median, and by about 0.3 e at most, in perchlorates, where our DFT code's match a calculation with all the electrons."}, "notes": ["Sites are numbered by element in the order of the structure's list, and are given only where an element's atoms differ by 0.05 e or more.", "A Bader charge is not an oxidation state: in a salt it's usually smaller, and in an alloy it also counts how the atoms share the space.", "Our own script averages the atoms' charges, and gives any maximum of the density on a bond between two like atoms of a non-metal or metalloid to those atoms.", "The values leave out spin–orbit coupling.", "The remaining notes are on the crystal's structure and ground state.", "Nearly all the compounds of Fr from which the hull is built are copies of like elements' compounds, so a missing competing phase is likelier than usual.", "r²SCAN+rVV10 puts Cu's and Ag's filled d levels too high, so such a compound's gap is typically 1 to 2 eV too narrow, and can close."], "structure": {"cell": {"a": 4.508, "b": 19.04, "c": 5.575}, "sites": [["Fr", "4c", 0, 0.0878, 0.25], ["Ag", "4c", 0, 0.3007, 0.25], ["Cl", "4c", 0, 0.4327, 0.25], ["Cl", "4c", 0, 0.7315, 0.25]], "relaxed_in": "r²SCAN+rVV10", "starting_structure": "a guess, made by putting other elements into another crystal's structure, with its cell estimated from like compounds, by learned potentials and a fit to DFT's volumes"}, "values": {"mean_charges_e": {"Fr": 0.87, "Ag": 0.56, "Cl": -0.71}, "charges_of_unlike_sites_e": {"Cl1": -0.76, "Cl2": -0.67}, "mean_basin_volumes_Å3": {"Fr": 40.1, "Ag": 21.1, "Cl": 29.2}}, "ground_state": {"method": "r²SCAN+rVV10", "program": "our DFT code", "energy_above_hull_meV_per_atom": 0, "magnetic_order": "none"}, "run_times": {"this_property": ["Our DFT code, r²SCAN+rVV10 single point with Bader charges (8 atoms, 160 k-points): 46 s on 4 vCPUs (Intel Xeon)."]}}